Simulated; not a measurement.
{"subject": "Diffusion of Ge along the coincidence interface of Rh(111) with Al-terminated α-Al2O3(0001)", "series": ["Solutes and the host's own atoms diffusing along the coincidence interface of Rh(111) with Al-terminated α-Al2O3(0001), in which the moving element changes", "Diffusion of Ge along interfaces of Rh (fcc), in which the liner or cap changes"], "method": "Plane-wave PAW r²SCAN, at a cutoff of 540 eV, with no spin–orbit coupling, zero-point energy, tunnelling or entropy. The periodic cell has 164 sites and one defect, 9.3 Å from its images. Its size is fixed, as are the atoms at its second interface, 15.2 Å away through the Rh and 9.7 Å on the other side. The perfect crystal's cell has 108 sites, and meshes that are about as dense. A learned potential proposed the defect's forms and the hops between them, some of several atoms at once, from 4.5 Å into the Rh, where heights are negative, to 1.0 Å beyond the interface. The guest wasn't tried on the sites of the Al2O3 or inside that, where it may lie lower. An optimiser of ours then relaxed on r²SCAN's forces the forms that might be lowest, and the forms and saddles of the lowest routes, aiming at 0.03 eV/Å, on 6 k-points and with a Gaussian smearing of 0.25 eV. Those runs had no spin. Hops in which atoms pass from site to site in a ring round the cell were left out. Each relaxed hop was traced from end to end, in steps that move no atom by more than about 1 Å, so a short one may have no points but its ends and its top. No frequencies were calculated. Each energy is a single point on 33 k-points, with a search for lower electronic states, extrapolated from a smearing of 0.15 eV. There the program solves a few k-points and interpolates to the rest, and the search's trials take a coarser mesh. The other methods are such single points on r²SCAN's deciding structures, on 33 k-points, scaled to their own volume of Rh: PBEsol (510 eV, lengths × 0.9943) and RPBE (510 eV, lengths × 1.0142). Lengths, charges and moments are r²SCAN's. A route is a chain of hops that carries Ge on without end, at least partly along the named direction, and its migration barrier is its highest point over that defect's lowest form. A guest and its vacancy or extra atom travel together, within about half the cell's width, so routes on which they part are left out. Each activation energy counts from the lowest state in its own cell, so where the interface binds the mover it can have a higher one than the crystal and still carry more. An activation energy adds the cost of forming that defect from the lowest state of Ge in the same cell, with the host's atoms taken from or given to the perfect crystal.", "known_errors": "In random cases without a gap, a second search, twice as hard and on another potential, changed the easiest direction's value by 0.03 eV on average (2% of the mean value), and by over 0.1 eV in 4 of 32, and the other direction's by 0.02 eV on average (1% of the mean value), and by over 0.1 eV in 3 of 32. In tests, mostly of metals' grain boundaries, a new search in a cell of about twice the area changed the easiest direction's value by 0.15 eV on average (8% of the mean value), and by over 0.1 eV in 7 of 12, and the other direction's by 0.13 eV on average (6% of the mean value), and by over 0.1 eV in 3 of 11. One ordered boundary or interface at 0 K isn't a real one, which is more disordered and has many routes.", "lab_check": "This sort missed its lab check, of activation energies along wires' interfaces. Differences between liners or caps were off by 0.39 eV, or 128% of their measured size. Real liners and caps are often amorphous, and ours are crystals.", "clean_interface": {"method": "r²SCAN", "surface_cells_of_wire_and_partner": [3, 1], "angle_between_their_shortest_lattice_vectors_deg": 30.0, "wire_strain_percent": 0, "partner_principal_strains_percent": [-2.2, -2.2], "wire_thickness_A": 15.2, "partner_thickness_A": 9.7, "wire_atoms_in_a_full_layer": 12, "wire_atoms_added_at_the_interface": 0, "wires_outer_layers": [{"atoms": 12, "spacing_from_the_partners_first_layer_A": 1.94}], "pairs_across_the_interface": {"Rh-Al": {"shortest_A": 2.54, "within_3.16_A": {"pairs_per_nm2": 16.0, "mean_A": 2.54}}, "Rh-O": {"shortest_A": 2.33, "within_2.5_A": {"pairs_per_nm2": 16.0, "mean_A": 2.33}}}, "work_of_separation_J_m2": 1.43, "work_of_parting_one_layer_within_the_wire_J_m2": 4.7, "found_by": "learned potentials' searches over translations and the number of the wire's atoms, with the lowest forms relaxed in r²SCAN. The orientation and termination were chosen, and the interface was kept sharp.", "works_between_the_materials": "They're of this form in a slab with the oxide's far face bare, since a second interface raises them."}, "in_the_perfect_crystal": [{"defect": "Ge on a site", "searched": {"PET-MAD": {"starts": 5, "forms": 1}, "r²SCAN": {"forms": 1}}, "forms": [{"form": "A", "Ge": {"neighbours_A": {"Rh": [2.68, 2.68, 2.68, 2.68, 2.68, 2.68, 2.68, 2.68, 2.68, 2.68, 2.68, 2.69]}, "next_atom_beyond_those_A": 3.8, "Voronoi_volume_A3": 13.7, "from_the_nearest_Rh_site_A": 0.0, "Bader_charge_e": 0.46}, "over_the_lowest_form_eV": {"r²SCAN": 0.0}}], "lowest_form_over_the_lowest_state_of_Ge_here_eV": {"r²SCAN": 0.0, "PBEsol": 0.0, "RPBE": 0.0}}, {"defect": "Ge in place of Rh, with one Rh vacancy", "searched": {"PET-MAD": {"starts": 20, "forms": 5, "paths": 13}, "r²SCAN": {"forms": 1, "paths": 2}}, "forms": [{"form": "A", "Ge": {"neighbours_A": {"Rh": [2.61, 2.61, 2.61, 2.61, 2.68, 2.68, 2.74, 2.74, 2.74, 2.74, 2.78]}, "next_atom_beyond_those_A": 3.7, "Voronoi_volume_A3": 14.8, "from_the_nearest_Rh_site_A": 0.11, "Bader_charge_e": 0.45}, "emptiest_Rh_site_before_it_was_emptied": {"neighbours_A": {"Rh": [2.69, 2.69, 2.69, 2.69, 2.69, 2.69, 2.69, 2.69, 2.69, 2.69, 2.69, 2.69]}, "next_atom_beyond_those_A": 3.8, "Voronoi_volume_A3": 13.7}, "nearest_atom_to_that_site_now_A": 2.58, "Ge_to_that_A": 2.58, "over_the_lowest_form_eV": {"r²SCAN": 0.0}}], "lowest_form_over_the_lowest_state_of_Ge_here_eV": {"r²SCAN": 1.6, "PBEsol": 1.82, "RPBE": 1.49}, "main_hops": [{"hop": 1, "between_forms": ["A", "A"], "atoms_that_move_A": [["Ge", 2.47]], "Ge_at_the_top": {"neighbours_A": {"Rh": [2.38, 2.38, 2.38, 2.38]}, "next_atom_beyond_those_A": 2.97, "Voronoi_volume_A3": 16.8, "Bader_charge_e": 0.61}, "top_over_its_two_ends_eV": {"r²SCAN": [0.44, 0.44]}, "top_over_the_lowest_form_eV": {"r²SCAN": 0.44}}, {"hop": 2, "between_forms": ["A", "A"], "atoms_that_move_A": [["Rh", 2.61]], "Rh_at_the_top": {"neighbours_A": {"Ge": [2.36], "Rh": [2.46, 2.48, 2.62, 2.77, 2.77]}, "next_atom_beyond_those_A": 3.12, "Voronoi_volume_A3": 17.3, "Bader_charge_e": -0.04}, "top_over_its_two_ends_eV": {"r²SCAN": [1.48, 1.48]}, "top_over_the_lowest_form_eV": {"r²SCAN": 1.48}}], "lowest_route_in_any_direction": {"hops_in_a_repeat": 4, "repeat_A": 2.69, "highest_hop": 2, "migration_barrier_eV": {"r²SCAN": 1.48, "PBEsol": 1.63, "RPBE": 1.37}}}, {"defect": "Ge as an interstitial, or on a site beside an interstitial Rh atom", "not_calculated": "The learned potential put this defect's forms, and any routes that it found, over 1 eV above another's."}], "at_the_interface": [{"defect": "Ge on a site", "searched": {"PET-MAD": {"starts": 20, "forms": 4}, "r²SCAN": {"forms": 4}}, "forms": [{"form": "A", "Ge": {"height_A": -3.12, "neighbours_A": {"Rh": [2.62, 2.62, 2.63, 2.68, 2.68, 2.68, 2.68, 2.68, 2.68, 2.69, 2.69, 2.69]}, "next_atom_beyond_those_A": 3.81, "Voronoi_volume_A3": 13.4, "from_the_nearest_Rh_site_A": 0.03, "moment_muB": -0.0}, "over_the_lowest_form_eV": {"r²SCAN": 0.0}}, {"form": "B", "Ge": {"height_A": -3.13, "neighbours_A": {"Rh": [2.63, 2.63, 2.63, 2.68, 2.68, 2.68, 2.68, 2.68, 2.68, 2.68, 2.68, 2.68]}, "next_atom_beyond_those_A": 3.8, "Voronoi_volume_A3": 13.4, "from_the_nearest_Rh_site_A": 0.03, "moment_muB": -0.0}, "over_the_lowest_form_eV": {"r²SCAN": 0.02}}, {"form": "C", "Ge": {"height_A": -1.19, "neighbours_A": {"Rh": [2.52, 2.53, 2.57, 2.6, 2.6, 2.61, 2.61, 2.8, 2.81], "O": [2.66], "Al": [2.75]}, "next_atom_beyond_those_A": 3.59, "Voronoi_volume_A3": 13.6, "from_the_nearest_Rh_site_A": 0.23, "moment_muB": -0.0}, "over_the_lowest_form_eV": {"r²SCAN": 0.13}}], "lowest_form_over_the_lowest_state_of_Ge_here_eV": {"r²SCAN": 0.0, "PBEsol": 0.0, "RPBE": 0.0}}, {"defect": "Ge in place of Rh, with one Rh vacancy", "searched": {"PET-MAD": {"starts": 82, "forms": 49, "paths": 126}, "r²SCAN": {"forms": 7, "paths": 6, "further_tops_looked_at": 1}}, "forms": [{"form": "A", "Ge": {"height_A": -1.18, "neighbours_A": {"Rh": [2.5, 2.53, 2.56, 2.56, 2.65, 2.66, 2.68, 2.84], "O": [2.66], "Al": [2.73]}, "next_atom_beyond_those_A": 3.59, "Voronoi_volume_A3": 14.7, "from_the_nearest_Rh_site_A": 0.23, "Bader_charge_e": 0.4, "moment_muB": -0.0}, "emptiest_Rh_site_before_it_was_emptied": {"height_A": -0.97, "neighbours_A": {"O": [2.33], "Al": [2.54], "Rh": [2.61, 2.61, 2.62, 2.62, 2.66, 2.67, 2.71, 2.84, 2.84]}, "next_atom_beyond_those_A": 3.47, "Voronoi_volume_A3": 13.5}, "nearest_atom_to_that_site_now_A": 2.37, "Ge_to_that_A": 2.54, "over_the_lowest_form_eV": {"r²SCAN": 0.0}}, {"form": "B", "Ge": {"height_A": -1.18, "neighbours_A": {"Rh": [2.5, 2.52, 2.56, 2.56, 2.66, 2.67, 2.68, 2.83], "O": [2.64], "Al": [2.73]}, "next_atom_beyond_those_A": 3.57, "Voronoi_volume_A3": 14.7, "from_the_nearest_Rh_site_A": 0.23, "Bader_charge_e": 0.4, "moment_muB": -0.0}, "emptiest_Rh_site_before_it_was_emptied": {"height_A": -0.97, "neighbours_A": {"O": [2.33], "Al": [2.54], "Rh": [2.61, 2.61, 2.62, 2.62, 2.66, 2.67, 2.71, 2.84, 2.84]}, "next_atom_beyond_those_A": 3.47, "Voronoi_volume_A3": 13.5}, "nearest_atom_to_that_site_now_A": 2.37, "Ge_to_that_A": 2.53, "over_the_lowest_form_eV": {"r²SCAN": 0.02}}, {"form": "C", "Ge": {"height_A": -1.17, "neighbours_A": {"Rh": [2.49, 2.52, 2.52, 2.53, 2.62, 2.64, 2.86, 2.92], "O": [2.64], "Al": [2.79]}, "next_atom_beyond_those_A": 3.51, "Voronoi_volume_A3": 14.9, "from_the_nearest_Rh_site_A": 0.23, "Bader_charge_e": 0.44, "moment_muB": -0.0}, "emptiest_Rh_site_before_it_was_emptied": {"height_A": -0.97, "neighbours_A": {"O": [2.33], "Al": [2.54], "Rh": [2.61, 2.61, 2.62, 2.62, 2.66, 2.67, 2.71, 2.84, 2.84]}, "next_atom_beyond_those_A": 3.47, "Voronoi_volume_A3": 13.5}, "nearest_atom_to_that_site_now_A": 2.38, "Ge_to_that_A": 2.54, "over_the_lowest_form_eV": {"r²SCAN": 0.05}}, {"form": "D", "Ge": {"height_A": -1.16, "neighbours_A": {"Rh": [2.5, 2.51, 2.52, 2.53, 2.63, 2.65, 2.87, 2.93], "O": [2.62], "Al": [2.79]}, "next_atom_beyond_those_A": 3.49, "Voronoi_volume_A3": 14.9, "from_the_nearest_Rh_site_A": 0.23, "Bader_charge_e": 0.44, "moment_muB": -0.0}, "emptiest_Rh_site_before_it_was_emptied": {"height_A": -0.97, "neighbours_A": {"O": [2.33], "Al": [2.54], "Rh": [2.61, 2.61, 2.62, 2.62, 2.66, 2.67, 2.71, 2.84, 2.84]}, "next_atom_beyond_those_A": 3.47, "Voronoi_volume_A3": 13.5}, "nearest_atom_to_that_site_now_A": 2.38, "Ge_to_that_A": 2.52, "over_the_lowest_form_eV": {"r²SCAN": 0.07}}, {"form": "E", "Ge": {"height_A": -1.18, "neighbours_A": {"Rh": [2.51, 2.53, 2.54, 2.56, 2.6, 2.62, 2.64, 2.72], "O": [2.64], "Al": [2.68]}, "next_atom_beyond_those_A": 3.61, "Voronoi_volume_A3": 13.9, "from_the_nearest_Rh_site_A": 0.22, "Bader_charge_e": 0.35, "moment_muB": -0.0}, "emptiest_Rh_site_before_it_was_emptied": {"height_A": -0.97, "neighbours_A": {"O": [2.33], "Al": [2.54], "Rh": [2.61, 2.61, 2.62, 2.62, 2.66, 2.67, 2.71, 2.84, 2.84]}, "next_atom_beyond_those_A": 3.47, "Voronoi_volume_A3": 13.5}, "nearest_atom_to_that_site_now_A": 2.4, "Ge_to_that_A": 2.85, "over_the_lowest_form_eV": {"r²SCAN": 0.15}}, {"form": "F", "Ge": {"height_A": -2.94, "neighbours_A": {"Rh": [2.58, 2.59, 2.6, 2.61, 2.68, 2.68, 2.73, 2.74, 2.82, 2.83, 2.84]}, "next_atom_beyond_those_A": 3.54, "Voronoi_volume_A3": 15.0, "from_the_nearest_Rh_site_A": 0.2, "Bader_charge_e": 0.49, "moment_muB": -0.0}, "emptiest_Rh_site_before_it_was_emptied": {"height_A": -0.97, "neighbours_A": {"O": [2.33], "Al": [2.54], "Rh": [2.61, 2.61, 2.62, 2.62, 2.66, 2.67, 2.71, 2.84, 2.84]}, "next_atom_beyond_those_A": 3.47, "Voronoi_volume_A3": 13.5}, "nearest_atom_to_that_site_now_A": 2.38, "Ge_to_that_A": 2.54, "over_the_lowest_form_eV": {"r²SCAN": 0.19}}], "lowest_form_over_the_lowest_state_of_Ge_here_eV": {"r²SCAN": 0.88, "PBEsol": 0.81, "RPBE": 0.63}, "main_hops": [{"hop": 1, "between_forms": ["one that isn't listed", "E"], "atoms_that_move_A": [["Ge", 2.85]], "Ge_at_the_top": {"height_A": -1.35, "neighbours_A": {"Rh": [2.27, 2.3, 2.45, 2.61, 2.62], "Al": [2.55]}, "next_atom_beyond_those_A": 3.14, "Voronoi_volume_A3": 16.2, "Bader_charge_e": 0.35, "moment_muB": -0.0}, "top_over_the_lowest_form_eV": {"r²SCAN": 1.16}}, {"hop": 2, "between_forms": ["F", "E"], "atoms_that_move_A": [["Rh", 2.74], ["Ge", 2.36]], "Ge_at_the_top": {"height_A": -0.86, "neighbours_A": {"O": [2.16], "Rh": [2.37, 2.41, 2.42, 2.6, 2.64, 2.67, 2.74], "Al": [2.64]}, "next_atom_beyond_those_A": 3.22, "Voronoi_volume_A3": 12.6, "Bader_charge_e": 0.64, "moment_muB": -0.0}, "top_over_its_two_ends_eV": {"r²SCAN": [1.02, 1.07]}, "top_over_the_lowest_form_eV": {"r²SCAN": 1.22}}, {"hop": 3, "between_forms": ["B", "D"], "atoms_that_move_A": [["Rh", 2.41]], "Rh_at_the_top": {"height_A": -0.88, "neighbours_A": {"Ge": [2.37], "Rh": [2.47, 2.59], "O": [2.58, 2.62], "Al": [2.72]}, "next_atom_beyond_those_A": 3.01, "Voronoi_volume_A3": 16.8, "Bader_charge_e": 0.07, "moment_muB": 0.79}, "top_over_its_two_ends_eV": {"r²SCAN": [1.2, 1.15]}, "top_over_the_lowest_form_eV": {"r²SCAN": 1.22}}, {"hop": 4, "between_forms": ["F", "one that isn't listed"], "atoms_that_move_A": [["Rh", 2.74], ["Ge", 2.37]], "Ge_at_the_top": {"height_A": -0.84, "neighbours_A": {"O": [2.14], "Rh": [2.37, 2.41, 2.42, 2.59, 2.65, 2.69, 2.75], "Al": [2.63]}, "next_atom_beyond_those_A": 3.16, "Voronoi_volume_A3": 12.5, "Bader_charge_e": 0.66, "moment_muB": -0.0}, "top_over_the_lowest_form_eV": {"r²SCAN": 1.22}}], "lowest_route_along_[-101]": {"hops_in_a_repeat": 7, "repeat_A": {"[-101]": 4.03, "[1-21]": 2.33}, "highest_hop": 4, "migration_barrier_eV": {"r²SCAN": 1.22, "PBEsol": 1.36, "RPBE": 1.17}}, "lowest_route_along_[1-21]": {"hops_in_a_repeat": 7, "repeat_A": {"[-101]": 4.03, "[1-21]": 2.33}, "highest_hop": 4, "migration_barrier_eV": {"r²SCAN": 1.22, "PBEsol": 1.36, "RPBE": 1.17}}}, {"defect": "Ge as an interstitial, or on a site beside an interstitial Rh atom", "not_calculated": "The learned potential put this defect's forms, and any routes that it found, over 1 eV above another's."}], "result": {"in the perfect crystal": {"carried_in_r²SCAN_by": "Ge in place of Rh, with one Rh vacancy", "activation_energy_eV": {"r²SCAN": 3.08, "PBEsol": 3.45, "RPBE": 2.86}}, "along [-101]": {"carried_in_r²SCAN_by": "Ge in place of Rh, with one Rh vacancy", "activation_energy_eV": {"r²SCAN": 2.1, "PBEsol": 2.18, "RPBE": 1.8}}, "along [1-21]": {"carried_in_r²SCAN_by": "Ge in place of Rh, with one Rh vacancy", "activation_energy_eV": {"r²SCAN": 2.1, "PBEsol": 2.18, "RPBE": 1.8}}, "segregation_energy_eV_negative_if_bound": {"r²SCAN": -0.35, "PBEsol": -0.31, "RPBE": -0.3}, "easiest_top_over_the_lowest_state_in_the_perfect_crystal_eV": {"r²SCAN": 1.76, "PBEsol": 1.87, "RPBE": 1.5}, "easiest_direction_less_the_perfect_crystal_eV": {"r²SCAN": -0.98, "PBEsol": -1.27, "RPBE": -1.06}, "agreement": "The methods agree on the sign. In r²SCAN, PBEsol and RPBE the activation energy is lower along the interface. They span 0.29 eV, or 23% of the largest.", "with_the_segregation_energy_counted": {"about": "That difference plus the segregation energy is the change in the activation energy of the flux of Ge, while it's dilute and in equilibrium with the perfect crystal. A strongly bound one soon fills its sites, and then gains less.", "easiest_direction_less_the_perfect_crystal_eV": {"r²SCAN": -1.32, "PBEsol": -1.58, "RPBE": -1.36}, "agreement": "The methods agree on the sign. In r²SCAN, PBEsol and RPBE that flux has a lower activation energy along the interface. They span 0.26 eV, or 16% of the largest."}, "log10_rates": {"about": "The common logarithm of (kT/h) exp(−E/kT), per second, with that activation energy as E. The prefactor is assumed, and entropies and correlation are left out, so it may be off by a few powers of ten.", "at_100_C": {"easiest direction": {"r²SCAN": -15.5, "PBEsol": -16.6, "RPBE": -11.4, "spread": 5.2}, "perfect crystal": {"r²SCAN": -28.7, "PBEsol": -33.7, "RPBE": -25.7, "spread": 8.0}}, "at_400_C": {"easiest direction": {"r²SCAN": -2.6, "PBEsol": -3.2, "RPBE": -0.3, "spread": 2.9}, "perfect crystal": {"r²SCAN": -9.9, "PBEsol": -12.7, "RPBE": -8.3, "spread": 4.4}}}}, "structures": {"of": "Ge in place of Rh, with one Rh vacancy, at the interface, relaxed in r²SCAN", "cell_A": [[8.0621, 4.6546, 0.0], [-8.0621, 4.6546, 0.0], [0.0, 0.0, 24.9]], "interface_at_z_A": 12.45, "symbols": "O O O Al O O O Al O O O Al O O O Al Rh Rh Rh Rh Rh Rh Rh Rh Rh Rh Rh Rh Al O O O Al Al O O O Al Al O O O Al Al Al O O O Al Al O O O Al Al O O O Al Al Al O O O Al Al O O O Al Al O O O Al Al Al O O O Al Al O O O Al Al O O O Al Al Rh Rh Rh Rh Rh Rh Rh Rh Rh Rh Rh Rh Rh Rh Rh Rh Rh Rh Rh Rh Rh Rh Rh Rh Rh Rh Rh Rh Rh Rh Rh Rh Rh Rh Rh Rh Rh Rh Rh Rh Rh Rh Rh Rh Rh Rh Rh Rh Rh Rh Rh Rh Rh Rh Rh Rh Rh Rh Rh Rh Rh Rh Rh Rh Rh Rh Rh Rh Rh Rh Ge", "lowest_form_A": [[1.31, 0.84, 20.36], [2.65, 3.04, 20.36], [0.08, 3.1, 20.36], [-1.34, 2.33, 20.96], [-2.72, 3.17, 20.36], [-1.38, 5.37, 20.36], [-3.95, 5.43, 20.36], [-5.37, 4.66, 20.96], [5.34, 3.17, 20.36], [6.68, 5.37, 20.36], [4.11, 5.43, 20.36], [2.69, 4.66, 20.96], [1.31, 5.5, 20.36], [2.65, 7.69, 20.36], [0.08, 7.76, 20.36], [-1.34, 6.98, 20.96], [1.34, 3.87, 23.28], [0.01, 1.55, 23.28], [2.69, 1.56, 23.28], [-2.7, 6.2, 23.28], [-4.02, 3.88, 23.28], [-1.34, 3.89, 23.28], [5.37, 6.2, 23.28], [4.04, 3.88, 23.28], [6.72, 3.89, 23.28], [1.34, 8.53, 23.28], [0.01, 6.2, 23.28], [2.69, 6.22, 23.28], [-0.01, 0.02, 13.43], [1.38, 3.81, 13.78], [0.01, 1.69, 13.8], [2.56, 1.53, 13.79], [-1.36, 2.34, 14.82], [1.32, 2.34, 15.04], [-1.33, 0.87, 16.0], [-0.08, 3.05, 16.0], [-2.62, 3.06, 16.02], [0.0, -0.0, 16.91], [-1.35, 2.32, 17.41], [0.02, 1.44, 18.2], [2.77, 1.62, 18.18], [1.24, 3.92, 18.18], [1.34, 2.33, 19.24], [0.0, 0.0, 19.49], [-4.0, 2.32, 13.49], [-2.6, 6.12, 13.79], [-4.0, 4.0, 13.79], [-1.5, 3.84, 13.89], [-5.38, 4.66, 14.78], [-2.67, 4.64, 15.06], [-5.37, 3.19, 15.96], [-4.12, 5.39, 15.96], [-6.64, 5.38, 15.96], [-4.04, 2.32, 16.92], [-5.38, 4.66, 17.39], [-4.02, 3.77, 18.19], [-1.26, 3.95, 18.19], [-2.8, 6.24, 18.18], [-2.69, 4.66, 19.24], [-4.03, 2.33, 19.5], [4.03, 2.32, 13.41], [5.44, 6.11, 13.93], [4.05, 4.0, 13.8], [6.6, 3.85, 13.8], [2.66, 4.65, 14.77], [5.37, 4.66, 15.07], [2.68, 3.19, 15.95], [3.92, 5.37, 15.99], [1.42, 5.37, 15.97], [4.02, 2.33, 16.9], [2.68, 4.66, 17.38], [4.05, 3.77, 18.18], [6.8, 3.94, 18.18], [5.27, 6.24, 18.2], [5.38, 4.65, 19.24], [4.03, 2.33, 19.49], [-0.11, 4.6, 13.3], [1.42, 8.45, 13.8], [0.02, 6.28, 13.77], [2.57, 6.18, 13.8], [-1.34, 6.97, 14.77], [1.33, 6.97, 15.03], [-1.34, 5.54, 15.99], [-0.09, 7.71, 15.95], [-2.61, 7.7, 15.96], [-0.0, 4.65, 16.91], [-1.35, 6.97, 17.39], [0.02, 6.1, 18.18], [2.77, 6.28, 18.19], [1.24, 8.57, 18.18], [1.34, 6.98, 19.24], [0.0, 4.66, 19.49], [-1.34, 0.79, 0.54], [-2.67, 3.1, 0.54], [-0.01, 3.1, 0.54], [0.01, 0.01, 2.72], [-1.34, 2.34, 2.73], [1.35, 2.33, 2.71], [-2.68, 1.56, 4.92], [0.02, 1.56, 4.92], [2.7, 1.56, 4.94], [-1.33, 0.78, 7.11], [-2.68, 3.12, 7.12], [0.03, 3.13, 7.1], [0.01, 0.02, 9.34], [-1.32, 2.37, 9.26], [1.34, 2.35, 9.32], [-0.07, 1.71, 11.5], [2.62, 1.51, 11.5], [-5.37, 3.12, 0.54], [-6.7, 5.43, 0.54], [-4.04, 5.43, 0.54], [-4.02, 2.33, 2.72], [-5.37, 4.66, 2.73], [-2.68, 4.66, 2.71], [-6.71, 3.89, 4.93], [-4.02, 3.89, 4.92], [-1.33, 3.89, 4.92], [-5.37, 3.13, 7.11], [-6.71, 5.45, 7.14], [-4.02, 5.44, 7.13], [-4.02, 2.36, 9.3], [-5.36, 4.67, 9.33], [-2.64, 4.65, 9.33], [-6.62, 3.86, 11.51], [-3.93, 3.9, 11.5], [2.69, 3.12, 0.54], [1.36, 5.43, 0.54], [4.02, 5.43, 0.54], [4.04, 2.33, 2.71], [2.7, 4.66, 2.74], [5.38, 4.66, 2.71], [1.36, 3.89, 4.93], [4.04, 3.89, 4.92], [6.73, 3.89, 4.93], [2.71, 3.12, 7.14], [1.36, 5.45, 7.13], [4.04, 5.44, 7.12], [4.05, 2.34, 9.34], [2.7, 4.67, 9.32], [5.39, 4.66, 9.26], [1.43, 3.85, 11.48], [4.07, 4.0, 11.51], [6.67, 3.88, 11.49], [-1.34, 5.45, 0.54], [-2.67, 7.76, 0.54], [-0.01, 7.76, 0.54], [0.01, 4.66, 2.71], [-1.34, 6.99, 2.73], [1.35, 6.99, 2.71], [-2.67, 6.22, 4.93], [0.01, 6.22, 4.92], [2.69, 6.21, 4.93], [-1.33, 5.44, 7.13], [-2.68, 7.75, 7.11], [0.01, 7.77, 7.14], [0.01, 4.66, 9.34], [-1.34, 6.98, 9.32], [1.36, 7.0, 9.3], [-2.57, 6.14, 11.48], [0.02, 6.3, 11.49], [2.65, 6.19, 11.5], [-2.58, 1.59, 11.27]], "top_of_the_easiest_route_A": [[1.31, 0.84, 20.36], [2.65, 3.04, 20.36], [0.08, 3.1, 20.36], [-1.34, 2.33, 20.96], [-2.72, 3.17, 20.36], [-1.38, 5.37, 20.36], [-3.95, 5.43, 20.36], [-5.37, 4.66, 20.96], [5.34, 3.17, 20.36], [6.68, 5.37, 20.36], [4.11, 5.43, 20.36], [2.69, 4.66, 20.96], [1.31, 5.5, 20.36], [2.65, 7.69, 20.36], [0.08, 7.76, 20.36], [-1.34, 6.98, 20.96], [1.34, 3.87, 23.28], [0.01, 1.55, 23.28], [2.69, 1.56, 23.28], [-2.7, 6.2, 23.28], [-4.02, 3.88, 23.28], [-1.34, 3.89, 23.28], [5.37, 6.2, 23.28], [4.04, 3.88, 23.28], [6.72, 3.89, 23.28], [1.34, 8.53, 23.28], [0.01, 6.2, 23.28], [2.69, 6.22, 23.28], [0.03, -0.02, 13.42], [1.43, 3.79, 13.81], [0.02, 1.66, 13.81], [2.56, 1.51, 13.82], [-1.37, 2.33, 14.77], [1.34, 2.33, 15.05], [-1.35, 0.87, 15.94], [-0.1, 3.06, 15.96], [-2.6, 3.04, 15.99], [-0.01, 0.0, 16.91], [-1.35, 2.34, 17.38], [0.01, 1.45, 18.18], [2.77, 1.62, 18.19], [1.24, 3.92, 18.18], [1.34, 2.33, 19.24], [0.0, 0.0, 19.49], [-4.07, 2.5, 13.2], [-2.59, 6.12, 13.8], [-3.99, 4.02, 13.91], [-1.48, 3.84, 13.8], [-5.36, 4.65, 14.81], [-2.7, 4.64, 15.06], [-5.39, 3.2, 16.01], [-4.12, 5.4, 16.01], [-6.65, 5.38, 15.97], [-4.03, 2.33, 16.91], [-5.38, 4.65, 17.4], [-4.01, 3.77, 18.19], [-1.26, 3.95, 18.18], [-2.79, 6.25, 18.19], [-2.69, 4.66, 19.24], [-4.03, 2.33, 19.49], [4.03, 2.3, 13.45], [5.39, 6.17, 13.71], [4.07, 3.98, 13.8], [6.61, 3.86, 13.82], [2.7, 4.67, 14.77], [5.36, 4.66, 15.03], [2.69, 3.21, 15.97], [3.94, 5.39, 15.96], [1.43, 5.38, 15.96], [4.03, 2.33, 16.92], [2.69, 4.66, 17.39], [4.05, 3.77, 18.18], [6.8, 3.95, 18.18], [5.27, 6.24, 18.18], [5.38, 4.66, 19.24], [4.03, 2.33, 19.5], [-0.01, 4.64, 13.43], [1.46, 8.43, 13.81], [0.04, 6.31, 13.82], [2.62, 6.2, 13.78], [-1.34, 6.98, 14.79], [1.36, 6.98, 15.05], [-1.34, 5.53, 15.98], [-0.09, 7.71, 15.97], [-2.61, 7.7, 15.97], [0.0, 4.66, 16.91], [-1.34, 6.98, 17.39], [0.02, 6.1, 18.18], [2.77, 6.27, 18.18], [1.24, 8.58, 18.19], [1.34, 6.98, 19.24], [0.0, 4.66, 19.49], [-1.34, 0.78, 0.55], [-2.68, 3.09, 0.54], [-0.01, 3.1, 0.55], [0.01, -0.01, 2.73], [-1.34, 2.32, 2.73], [1.35, 2.32, 2.71], [-2.68, 1.54, 4.93], [0.01, 1.54, 4.93], [2.69, 1.54, 4.92], [-1.34, 0.78, 7.14], [-2.7, 3.09, 7.12], [0.01, 3.1, 7.12], [0.03, -0.01, 9.32], [-1.39, 2.34, 9.28], [1.35, 2.32, 9.29], [0.03, 1.54, 11.49], [2.68, 1.46, 11.47], [-5.37, 3.11, 0.54], [-6.71, 5.42, 0.55], [-4.04, 5.43, 0.55], [-4.03, 2.32, 2.72], [-5.37, 4.65, 2.73], [-2.68, 4.65, 2.71], [-6.71, 3.86, 4.93], [-4.02, 3.87, 4.93], [-1.34, 3.87, 4.92], [-5.34, 3.08, 7.14], [-6.71, 5.42, 7.12], [-4.02, 5.42, 7.12], [-5.34, 4.64, 9.29], [-2.68, 4.67, 9.26], [-6.53, 3.77, 11.47], [-3.84, 2.77, 10.52], [-1.49, 3.8, 11.44], [2.69, 3.11, 0.54], [1.36, 5.42, 0.55], [4.02, 5.42, 0.54], [4.04, 2.33, 2.72], [2.69, 4.65, 2.73], [5.38, 4.65, 2.71], [1.35, 3.87, 4.93], [4.04, 3.87, 4.93], [6.72, 3.87, 4.92], [2.71, 3.1, 7.13], [1.38, 5.43, 7.15], [4.04, 5.44, 7.15], [4.05, 2.32, 9.33], [2.71, 4.66, 9.33], [5.35, 4.7, 9.28], [1.39, 3.71, 11.5], [4.03, 3.94, 11.5], [6.7, 3.74, 11.5], [-1.34, 5.44, 0.55], [-2.68, 7.75, 0.55], [-0.01, 7.75, 0.54], [0.0, 4.65, 2.73], [-1.34, 6.98, 2.73], [1.35, 6.98, 2.71], [-2.68, 6.2, 4.93], [0.01, 6.2, 4.93], [2.7, 6.2, 4.93], [-1.32, 5.42, 7.12], [-2.68, 7.74, 7.12], [0.02, 7.75, 7.14], [0.02, 4.65, 9.32], [-1.33, 6.98, 9.3], [1.43, 6.98, 9.32], [-2.66, 6.12, 11.47], [-0.05, 6.2, 11.49], [2.46, 6.0, 11.58], [-2.37, 1.27, 11.61]]}, "run_times": ["search for forms and paths on the learned potential PET-MAD, 13 runs (107 to 164 atoms): 2 to 763 s each on 8 vCPUs (AMD EPYC, Intel Xeon).", "search for forms and paths on the learned potential PET-MAD, 2 runs (163 to 165 atoms): 793 to 10,531 s each on 16 vCPUs (AMD EPYC).", "force constants on the learned potential PET-MAD, from which DFT's optimiser starts, 8 runs (163 to 164 atoms): 50 to 238 s each on 8 vCPUs (AMD EPYC, Intel Xeon).", "r²SCAN relaxations of forms, paths and saddles in the DFT code, 10 runs (163 to 164 atoms): 14 to 141 s each on one H100.", "r²SCAN single point, with a search for lower electronic states, in the DFT code, 17 runs (107 to 164 atoms): 39 to 130 s each on one H100.", "PBEsol stresses of the perfect crystal, for its lattice, in the DFT code (1 atoms): 6 s on 16 vCPUs (AMD EPYC).", "PBEsol single point, with a search for lower electronic states, in the DFT code, 10 runs (107 to 164 atoms): 22 to 39 s each on one H100.", "RPBE stresses of the perfect crystal, for its lattice, in the DFT code (1 atoms): 5 s on 16 vCPUs (AMD EPYC).", "RPBE single point, with a search for lower electronic states, in the DFT code, 10 runs (107 to 164 atoms): 24 to 36 s each on one H100.", "r²SCAN single point, with a search for lower electronic states, in the DFT code, 2 runs (108 to 164 atoms): 37 to 96 s each on one H200.", "PBEsol single point, with a search for lower electronic states, in the DFT code (164 atoms): 34 s on one H200.", "RPBE single point, with a search for lower electronic states, in the DFT code (164 atoms): 40 s on one H200.", "r²SCAN relaxations of forms, paths and saddles in the DFT code, 4 runs (107 to 108 atoms): 325 to 939 s each on 8 vCPUs (AMD EPYC 9755, Intel Xeon, Intel Xeon 6975P-C)."]}